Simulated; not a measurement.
{"formula": "Nb12Pt3In", "space_group": "Pmmm", "property": "Bader charges", "method": {"name": "r²SCAN, with Bader's analysis of the density", "program": "our DFT code", "known_error": "In our tests on over 100 crystals, our DFT code's and VASP's mean charges of an element differed by 0.01 e in the median, and by about 0.3 e at most, in perchlorates, where our DFT code's match a calculation with all the electrons."}, "notes": ["Sites are numbered by element in the order of the structure's list, and are given only where an element's atoms differ by 0.05 e or more.", "A Bader charge is not an oxidation state: in a salt it's usually smaller, and in an alloy it also counts how the atoms share the space.", "Our own script averages the atoms' charges, and gives any maximum of the density on a bond between two like atoms of a non-metal or metalloid to those atoms.", "Electrons between the atoms, as in an electride, count as an atom's unless the density has a maximum there.", "The values leave out spin–orbit coupling."], "structure": {"cell": {"a": 5.19, "b": 5.192, "c": 10.46}, "sites": [["Nb", "2i", 0.2491, 0, 0], ["Nb", "2j", 0.2411, 0, 0.5], ["Nb", "2r", 0, 0.5, 0.1203], ["Nb", "2r", 0, 0.5, 0.3658], ["Nb", "4v", 0.5, 0.2459, 0.2472], ["Pt", "1f", 0.5, 0.5, 0], ["Pt", "2q", 0, 0, 0.246], ["In", "1h", 0.5, 0.5, 0.5]], "relaxed_in": "r²SCAN", "starting_structure": "a guess, made by putting other elements into another crystal's structure, and relaxing or resizing it with learned potentials"}, "values": {"mean_charges_e": {"Nb": 0.59, "Pt": -2.08, "In": -0.84}, "charges_of_unlike_sites_e": {"Nb1": 0.72, "Nb2": 0.43, "Nb3": 0.7, "Nb4": 0.5, "Nb5": 0.6}, "mean_basin_volumes_Å3": {"Nb": 15.9, "Pt": 23.4, "In": 20.4}}, "ground_state": {"method": "r²SCAN", "program": "our DFT code", "energy_above_hull_meV_per_atom": 14, "magnetic_order": "none"}, "run_times": {"this_property": ["Our DFT code, r²SCAN single point with Bader charges (16 atoms, 294 k-points): 28 s on 16 vCPUs (Intel Xeon)."]}}